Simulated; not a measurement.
{"property": "segregation of a dopant, solute or vacancy to a planar fault", "host": "Cu", "host_structure": "fcc", "fault": "top of the slip by 1/2[1 -1 0] on (1 1 0)", "guest": "Mn on a site of Cu", "series": ["Guests on sites of Cu at the top of the slip by 1/2[1 -1 0] on (1 1 0) in fcc Cu"], "definition": "A segregation energy is that of the cell with the guest at a site, less that with it at the reference, 10.8 Å from the fault's middle. A negative one means that the fault binds the guest. The crystal has slipped by 0.50 of the vector, where its energy is highest, so a negative one lowers the barrier to slip.", "method": "r²SCAN, with plane waves and PAW, in a fixed periodic cell of 136 sites, in which the faults lie 22 Å apart and the guest 8.8 Å from its images. The learned potential PET-MAD, which knows no charge, relaxed 15 starts, with the guest or its neighbours pushed off each site. r²SCAN relaxed every atom, from each ideal site, keeping each start's symmetry, with each atomic plane's centre held sideways. The plane waves faded out smoothly about a cutoff of 480 eV, with Gaussian smearing of 0.2 eV, and energies are taken to zero width. It was relaxed on 4×4×1 k-points, and its energy is on 7×7×2. The DFT code's search for lower electronic states ran on each final structure, on the coarser mesh, and included magnetic ones. PBEsol and RPBE repeated the main sites as single points on r²SCAN's structures, at 360 and 360 eV. The structures were scaled by 0.997 for PBEsol and 1.027 for RPBE, which brings the pure host to that functional's own volume. There is no spin–orbit coupling, and no vibration or temperature. Neighbours are listed out to 3.08 Å, or to 1.22 times the nearest one's distance if that is more.", "known_errors": "These segregation energies haven't been checked against measurements. Wider or longer cells, or denser k-meshes, moved the energies of ten substitutional solutes in nonmagnetic elemental metals by 0.005 eV (5%) on average, and at most by 0.02. Larger cells weren't tried in compounds. A search with three times the starts and no symmetry changed one of 13 cases drawn at random, none of them an interstitial, by over 0.01 eV. That was Ni in TiN, by 0.06, which can leave its site in several directions. A metal's expansion is an estimate, corrected by the finer mesh's stress and a guessed stiffness, and can differ by 0.05 Å from its relaxed structure's.", "segregation_energy_on_the_site_nearest_the_fault's_middle_eV": {"r2SCAN": 0.028, "PBEsol": 0.074, "RPBE": 0.052}, "agreement": "The methods agree on the sign. They span 0.046, or 90% of their mean size.", "lowest_site_near_the_fault": {"height_ang": -1.9, "segregation_energy_eV": {"r2SCAN": -0.063, "PBEsol": -0.036, "RPBE": -0.042}}, "sites": [{"height_ang": -0.75, "segregation_energy_eV": {"r2SCAN": 0.028, "PBEsol": 0.074, "RPBE": 0.052}, "r2SCAN": {"without_the_guest": {"neighbours_ang": "2 Cu at 2.328, 1 Cu at 2.465, 4 Cu at 2.476, 2 Cu at 2.528, 2 Cu at 2.932", "bader_charge_e": -0.02}, "neighbours_ang": "2 Cu at 2.380, 4 Cu at 2.553, 1 Cu at 2.586, 2 Cu at 2.601, 2 Cu at 2.841", "move_off_the_site_ang": 0.12, "bader_charge_e": 0.71, "moment_muB": 3.94, "segregation_on_the_coarser_mesh_eV": 0.014}}, {"height_ang": -1.9, "segregation_energy_eV": {"r2SCAN": -0.063, "PBEsol": -0.036, "RPBE": -0.042}, "r2SCAN": {"without_the_guest": {"neighbours_ang": "4 Cu at 2.476, 2 Cu at 2.528, 4 Cu at 2.551, 1 Cu at 2.557, 2 Cu at 2.932", "bader_charge_e": 0.01}, "neighbours_ang": "4 Cu at 2.520, 2 Cu at 2.557, 4 Cu at 2.596, 1 Cu at 2.627, 2 Cu at 2.870", "move_off_the_site_ang": 0.06, "bader_charge_e": 0.72, "moment_muB": 3.9, "segregation_on_the_coarser_mesh_eV": -0.071}}, {"height_ang": -3.21, "segregation_energy_eV": {"r2SCAN": -0.007}, "r2SCAN": {"without_the_guest": {"neighbours_ang": "1 Cu at 2.465, 1 Cu at 2.514, 4 Cu at 2.520, 2 Cu at 2.528, 4 Cu at 2.551", "bader_charge_e": 0.0}, "neighbours_ang": "1 Cu at 2.508, 7 Cu at 2.556, 4 Cu at 2.574", "move_off_the_site_ang": 0.01, "bader_charge_e": 0.7, "moment_muB": 3.86, "segregation_on_the_coarser_mesh_eV": -0.009}}, {"height_ang": -9.52, "segregation_energy_eV": {"r2SCAN": -0.01}, "r2SCAN": {"without_the_guest": {"neighbours_ang": "12 Cu at 2.529", "bader_charge_e": 0.0}, "neighbours_ang": "10 Cu at 2.558, 2 Cu at 2.562", "move_off_the_site_ang": 0.0, "bader_charge_e": 0.7, "moment_muB": 3.86, "segregation_on_the_coarser_mesh_eV": -0.022}}, {"height_ang": 10.78, "role": "the reference", "stands_at_eV": 0.0, "r2SCAN": {"without_the_guest": {"neighbours_ang": "12 Cu at 2.529", "bader_charge_e": 0.0}, "neighbours_ang": "10 Cu at 2.558, 2 Cu at 2.562", "move_off_the_site_ang": 0.0, "bader_charge_e": 0.7, "moment_muB": 3.86}}], "relaxation_volume_at_the_reference_from_the_cell's_pressure_r2SCAN_ang3": 3.4, "clean_fault_r2SCAN": {"energy_mJ_per_m2": 772, "expansion_along_the_normal_ang": 0.07, "volume_for_each_site_ang3": 11.47}, "perfect_crystal_r2SCAN": {"space_group": "Fm-3m (225)", "unstrained_cell_to_which_the_indices_refer": {"a_ang": 3.576, "b_ang": 3.576, "c_ang": 3.576, "alpha": 90.0, "beta": 90.0, "gamma": 90.0}, "bulk_modulus_at_fixed_shape_and_sites_GPa": 162}, "structures_r2SCAN": {"about": "The atoms are those nearest the guest, in Å from it, with z along the fault's normal.", "cell_ang": [[5.057, -7.151, 0.0], [5.057, 7.151, 0.0], [0.0, -1.788, 21.56]], "at_a_height_of_-0.75_ang": ["Mn 0.000 0.000 0.000", "Cu 0.000 1.871 1.469", "Cu 0.000 -1.872 1.471", "Cu 1.281 1.787 -1.296", "Cu -1.281 1.787 -1.296", "Cu -1.281 -1.787 -1.298", "Cu 1.281 -1.787 -1.298", "Cu 0.000 0.000 -2.586", "Cu 2.597 -0.001 -0.143", "Cu -2.597 -0.001 -0.143", "Cu 1.247 0.000 2.553", "Cu -1.247 0.000 2.553", "Cu 2.486 1.779 1.363", "Cu -2.486 -1.779 1.364", "Cu -2.486 1.779 1.363", "Cu 2.486 -1.779 1.364", "Cu 0.000 -3.550 -0.138", "Cu 0.000 3.550 -0.137", "Cu 2.531 0.000 -2.598", "Cu -2.531 0.000 -2.598", "Cu 0.000 1.802 3.884", "Cu 0.000 -1.802 3.884", "Cu 2.528 3.576 -0.123", "Cu -2.528 3.576 -0.123", "Cu 3.803 1.805 -1.293", "Cu -3.803 1.805 -1.293", "Cu 0.000 3.564 -2.603", "Cu 0.000 -3.565 -2.604", "Cu 1.263 1.783 -3.845", "Cu -1.263 1.783 -3.845"], "at_the_reference": ["Mn 0.000 0.000 0.000", "Cu 2.556 0.000 0.000", "Cu -2.556 0.000 0.000", "Cu 1.279 -1.807 1.281", "Cu 1.279 -1.807 -1.283", "Cu 1.279 1.807 1.283", "Cu 1.279 1.807 -1.281", "Cu -1.279 -1.807 1.281", "Cu -1.279 -1.807 -1.283", "Cu -1.279 1.807 1.283", "Cu -1.279 1.807 -1.281", "Cu 0.000 0.000 -2.562", "Cu 0.000 0.000 2.562", "Cu 0.000 3.568 0.000", "Cu 0.000 -3.568 0.000", "Cu 2.526 0.000 -2.531", "Cu 2.526 0.000 2.531", "Cu -2.526 0.000 -2.531", "Cu -2.526 0.000 2.531", "Cu -2.528 -3.576 0.000", "Cu -2.528 3.576 0.000", "Cu 3.797 -1.793 1.268", "Cu 3.797 1.793 -1.268", "Cu -3.797 -1.793 1.268", "Cu -3.797 1.793 -1.268", "Cu 0.000 -3.579 2.539", "Cu 0.000 3.579 -2.539", "Cu 0.000 3.579 2.540", "Cu 0.000 -3.579 -2.540", "Cu 1.263 -1.788 3.808"]}, "run_times": ["r²SCAN relaxation of the perfect crystal, in the DFT code (1 atoms): 12 s on 8 vCPUs (AMD EPYC).", "r²SCAN single points of the perfect crystal, in the DFT code (17 atoms): 338 s on 8 vCPUs (AMD EPYC).", "r²SCAN relaxations and single points along a slip, in the DFT code (17 atoms): 1,095 s on 16 vCPUs (AMD EPYC).", "a search of a guest's sites and forms on the learned potential PET-MAD (136 atoms): 44 s on 16 vCPUs (Intel Xeon).", "r²SCAN runs of the wide cell without a guest, in the DFT code, 2 runs (136 atoms): 224 to 1,100 s each on 16 vCPUs (AMD EPYC 9755, Intel Xeon).", "r²SCAN relaxation and single point of a guest at one site, in the DFT code, 4 runs (136 atoms): 1,035 to 1,988 s each on 32 vCPUs (AMD EPYC, AMD EPYC 9755).", "r²SCAN relaxation and single point of a guest at one site, in the DFT code (136 atoms): 5,121 s on 16 vCPUs (Intel Xeon).", "PBEsol search for the perfect crystal's volume, in the DFT code (1 atoms): 4 s on 8 vCPUs (AMD EPYC).", "PBEsol single points on r²SCAN's structures, in the DFT code, 3 runs (136 atoms): 672 to 1,400 s each on 16 vCPUs (AMD EPYC 9755, Intel Xeon 6975P-C).", "RPBE search for the perfect crystal's volume, in the DFT code (1 atoms): 6 s on 8 vCPUs (AMD EPYC).", "RPBE single points on r²SCAN's structures, in the DFT code, 3 runs (136 atoms): 802 to 1,541 s each on 16 vCPUs (AMD EPYC 9755, Intel Xeon 6975P-C)."]}